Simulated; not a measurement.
{"formula": "Ti3IrTe6", "space_group": "R-3", "property": "orbital make-up of the electronic states", "method": {"name": "r²SCAN, with Löwdin's projections of the states", "program": "our DFT code", "known_error": "In our tests on 61 crystals, our DFT code and VASP agreed within 0.05 eV on a centre and 1 point on a share nine times in ten, but another choice of orbitals often changes a share by 10 to 60% of itself, and typically moves a centre by 0.1 eV, or by 0.3 for an early metal's d and 0.7 for a metal's p."}, "notes": ["Our DFT code projects the states on free atoms' orbitals, made orthogonal by Löwdin's method, and our own script averages over energy, so counts and shares are approximate.", "A shell's centre is the mean energy of the middle 80% of its filled states, over all its element's atoms, and its marks are the means around their 10% and 90% points. Its count includes its share of the bonds, so a formally empty shell has one too.", "Energies are from the Fermi level, and states are counted down to −12 eV, or −17 for Ti 3d, Te 5s and Te 5p. A shell may have gaps between its marks, so its centre is a mean and needn't be a level. Weight in a distant band can pull a mark far out, and the centre too.", "Densities of states are of both spins, and are converged to about 5%, except beside narrow peaks and in dips. Those at the Fermi level are averaged over about 0.1 eV, so beside a steep edge they take in its tail.", "The rest of the states lies in shells that aren't named, such as most elements' outer s, or in no orbital, as between the atoms. Most metals' empty p shells aren't projected on, so their neighbours' counts and shares take in part of that weight.", "These states are calculated without spin–orbit coupling, which would split Ir 5d and Te 5p."], "caution": "The crystal's structure or ground state is in some doubt; see the notes after the results.", "structure": {"cell": {"a": 6.669, "c": 19.055}, "sites": [["Ir", "3a", 0, 0, 0], ["Ti", "3b", 0, 0, 0.5], ["Ti", "6c", 0, 0, 0.1651], ["Te", "18f", -0.0001, 0.3386, 0.0787]], "relaxed_in": "r²SCAN", "starting_structure": "a guess, made by putting other elements into a known structure and scaling its cell"}, "values": {"filled_shells": {"Ir 5d": {"electrons_per_atom": 8.2, "centre_eV": -3.21, "lower_mark_eV": -5.3, "upper_mark_eV": -1.0}, "Ti 3d": {"electrons_per_atom": 2.9, "centre_eV": -2.18, "lower_mark_eV": -5.9, "upper_mark_eV": -0.2}, "Te 5s": {"electrons_per_atom": 1.8, "centre_eV": -11.89, "lower_mark_eV": -12.8, "upper_mark_eV": -9.2}, "Te 5p": {"electrons_per_atom": 4.3, "centre_eV": -3.58, "lower_mark_eV": -5.7, "upper_mark_eV": -1.5}}, "states_at_the_fermi_level_per_eV_per_atom": 0.53, "mean_states_per_eV_per_atom_in_ranges_from_the_fermi_level": {"−1.5 to 0 eV": 0.48, "−0.3 to 0 eV": 0.54, "0 to 0.3 eV": 0.44, "0 to 1.5 eV": 1.02}, "shares_at_the_fermi_level_percent": {"Ti 3d": 62, "Te 5p": 20, "Ir 5d": 12, "Te 5s": 2, "the rest": 4}, "states_at_the_fermi_level_per_eV_per_atom_of_its_element": {"Ir 5d": 0.63, "Ti 3d": 1.1, "Te 5s": 0.019, "Te 5p": 0.17}}, "ground_state": {"method": "r²SCAN", "program": "our DFT code", "energy_above_hull_meV_per_atom": 118, "magnetic_order": "antiferromagnetic"}, "notes_on_the_results": {"notes": ["Within 1.5 eV of the Fermi level the density of states, per eV and atom and averaged over about 0.1 eV, is highest (1.52) at +1.15 eV. Within 1.5 eV of the Fermi level it is lowest (0.27) at −0.65 eV.", "The remaining notes are on the crystal's structure and ground state.", "DFT often gives a metal weak moments that the real one lacks, so this one's may not be real."]}, "run_times": {"this_property": ["Our DFT code, r²SCAN single point with density of states (20 atoms, 6×6×6 k-mesh, 12×12×12 k-mesh for the density of states, spin-polarised): 3.3 min on 16 vCPUs (AMD EPYC)."]}}